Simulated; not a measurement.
{"series": "The midpoint of the slip by 1/6[1 1 -2] on (1 1 1) in fcc Cu(1−x)Mg(x)", "what_changes": "the composition", "about": "These values are gathered from the members' own records, and the series may have further members that aren't given here. A pair of members is compared in the methods that have both. The methods disagree on it if two put it in opposite orders, each by more than any stated margin, and it's otherwise too close to tell if one is within that margin. Signs are counted likewise. A percentage is null where the mean size is within the margin. Agreement between methods doesn't show that they're right.", "quantities": [{"quantity": "the fault's energy, in mJ/m²", "methods_and_checks": ["r²SCAN relaxed a member in the DFT code, with plane waves and PAW, and any other functional is a single point on that structure, scaled to its own volume but for HSE06 and TASK. The energy of slip hasn't been checked against measurements."], "members": [{"member": "x = 0", "r2SCAN": 185.0, "PBEsol": 190.0, "RPBE": 151.0}, {"member": "x = 0.083", "note": "Its 3 quasirandom cells span 3.3 mJ/m².", "r2SCAN": 151.0, "PBEsol": 155.0, "RPBE": 124.0}], "agreement": {"margin": 3.0, "all methods": {"on_each_member's_sign": {"agree": 2, "disagree": 0}, "on_each_pair's_order": {"agree": 1, "disagree": 0}}, "PBEsol against r2SCAN": {"on_each_member's_sign": {"agree": 2, "disagree": 0}, "on_each_pair's_order": {"agree": 1, "disagree": 0}, "mean_difference": 4.5, "mean_absolute_difference_as_percent_of_the_mean_size": 2.7, "mean_absolute_difference_in_changes_between_members_as_percent_of_their_mean_size": 2.9}, "RPBE against r2SCAN": {"on_each_member's_sign": {"agree": 2, "disagree": 0}, "on_each_pair's_order": {"agree": 1, "disagree": 0}, "mean_difference": -30.5, "mean_absolute_difference_as_percent_of_the_mean_size": 18.2, "mean_absolute_difference_in_changes_between_members_as_percent_of_their_mean_size": 20.6}}}]}